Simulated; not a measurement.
{"property": "energy of slip along a plane", "host": "AuAl2", "host_structure": "fluorite-type", "slip": "slip by 1/2[1 1 0] on (0 0 1)", "series": ["The slip by 1/2[1 1 0] on (0 0 1) in fluorite-type crystals", "Slip in fluorite-type AuAl2"], "definition": "It's the generalised stacking-fault energy: the excess over the perfect crystal, for each unit of area, as the crystal above a plane slips on that below. Its highest value is the unstable fault energy, and isn't a dislocation's Peierls barrier. On the straight path the atoms and the cell relax only along the normal. Its second half mirrors its first. On the free path they also relax sideways, at right angles to the vector. No atom relaxes along the vector, and the plane keeps its smallest cell, so a lower route may exist. Where the plane has unlike gaps between its layers of atoms, the curve is for one of them, which the structure shows.", "method": "r²SCAN, with plane waves and PAW, in a leaning periodic cell of 21 atoms with no vacuum, and one slip plane in its 21 Å. The learned potential PET-MAD mapped 165 shifts, up to 1.5 Å to either side of the straight path. Its lowest route gave the free path's starts. The plane waves faded out smoothly about a cutoff of 420 eV, with Gaussian smearing of 0.2 eV, and energies are taken to zero width. It was relaxed on 8×8×2 (generalised) k-points, and its energy is on 13×13×2 (generalised). The DFT code's search for lower electronic states ran on each final structure, and included magnetic ones. PBEsol, RPBE and LDA repeated the highest points as single points on r²SCAN's structures, at 330, 330 and 330 eV. The structures were scaled by 0.999 for PBEsol, 1.014 for RPBE and 0.991 for LDA, which brings the pure host to that functional's own volume. There is no spin–orbit coupling, and no vibration or temperature. Neighbours are listed out to 3.18 Å, or to 1.22 times the nearest one's distance if that is more.", "known_errors": "The energy of slip hasn't been checked against measurements. Cells half as long again moved six curves' tops by 0.3% on average. A search on a wider grid, with about four times the points, found no lower unbroken path for any of 20 curves drawn at random.", "geometry_r2SCAN": {"vector_in_the_printed_cells_ang": [0.0, 4.251, 0.0], "its_length_ang": 4.251, "gap_between_the_atomic_planes_ang": 1.503}, "straight_path": {"highest_energy_mJ_per_m2": {"r2SCAN": 2062, "PBEsol": 1958, "RPBE": 1669, "LDA": 2038}, "its_share_of_the_vector": 0.5, "steepest_slope_r2SCAN_GPa": 14.06, "curve_r2SCAN": {"share_of_the_vector": [0.062, 0.125, 0.188, 0.25, 0.312, 0.375, 0.438, 0.5], "energy_mJ_per_m2": [479, 847, 1218, 1567, 1855, 2018, 2062], "restoring_stress_GPa": [9.87, 13.41, 14.01, 13.7, 12.36, 8.52, 3.52, 0.0], "expansion_along_the_normal_ang": [0.03, 0.12, 0.24, 0.36, 0.48, 0.6, 0.74, 0.81], "shortest_distance_across_the_plane_ang": ["Au–Al 2.46", "Au–Al 2.40", "Au–Al 2.39", "Au–Al 2.39", "Au–Al 2.40", "Au–Al 2.42", "Au–Al 2.45", "Au–Al 2.47"]}, "at_the_highest_point_r2SCAN": {"on_the_coarser_mesh_mJ_per_m2": 2088, "nearest_inequivalent_atoms": [{"element": "Al", "height_ang": -2.67, "neighbours_ang": "2 Au at 2.565, 2 Au at 2.592, 1 Al at 2.987, 4 Al at 3.006", "bader_charge_e": 1.89}, {"element": "Al", "height_ang": -2.64, "neighbours_ang": "2 Au at 2.549, 2 Au at 2.608, 5 Al at 3.006", "bader_charge_e": 1.87}, {"element": "Au", "height_ang": -1.23, "neighbours_ang": "1 Al at 2.468, 2 Al at 2.549, 2 Al at 2.565", "bader_charge_e": -2.5}, {"element": "Al", "height_ang": 1.04, "neighbours_ang": "2 Au at 2.672, 4 Al at 3.013, 1 Al at 3.130", "bader_charge_e": 0.97}, {"element": "Al", "height_ang": 1.23, "neighbours_ang": "1 Au at 2.468, 2 Au at 2.558, 1 Al at 2.931, 4 Al at 3.013", "bader_charge_e": 1.53}, {"element": "Au", "height_ang": 2.66, "neighbours_ang": "2 Al at 2.558, 4 Al at 2.607, 2 Al at 2.672", "bader_charge_e": -3.77}], "cell_ang": [[4.251, 0.0, 0.0], [0.0, 4.251, 0.0], [-2.126, 0.0, 21.856]], "atoms_ang": ["Al 0.000 2.126 0.794", "Al 2.126 0.000 0.798", "Au 2.126 2.126 2.298", "Al 2.126 0.000 3.796", "Al 0.000 2.126 3.805", "Au 0.000 0.000 5.300", "Al 0.000 2.126 6.811", "Al 2.126 0.000 6.783", "Au 2.126 2.126 8.218", "Al 2.126 2.126 10.686", "Al 0.000 0.000 10.490", "Au 0.000 2.126 12.109", "Al 0.000 0.000 13.620", "Al 2.126 2.126 13.617", "Au 2.126 0.000 15.117", "Al 2.126 2.126 16.625", "Al 0.000 0.000 16.625", "Au 0.000 2.126 18.126", "Al 0.000 0.000 19.632", "Al 2.126 2.126 19.633", "Au 2.126 0.000 21.145"]}}, "free_path": "It leapt 2.0 Å sideways between two points, past a ridge that wasn't calculated, so it gives no barrier.", "perfect_crystal_r2SCAN": {"space_group": "Fm-3m (225)", "unstrained_cell_to_which_the_indices_refer": {"a_ang": 6.012, "b_ang": 6.012, "c_ang": 6.012, "alpha": 90.0, "beta": 90.0, "gamma": 90.0}, "bulk_modulus_at_fixed_shape_and_sites_GPa": 118, "atoms": [{"element": "Al", "neighbours_ang": "4 Au at 2.603, 6 Al at 3.006", "bader_charge_e": 1.9}, {"element": "Au", "neighbours_ang": "8 Al at 2.603", "bader_charge_e": -3.81}]}, "run_times": ["r²SCAN relaxation of the perfect crystal, in the DFT code (3 atoms): 17 s on 8 vCPUs (AMD EPYC).", "a search of paths of slip on the learned potential PET-MAD (12 atoms): 34 s on 16 vCPUs (Intel Xeon).", "r²SCAN single points of the perfect crystal, in the DFT code (21 atoms): 77 s on 8 vCPUs (AMD EPYC).", "r²SCAN relaxations and single points along a slip, in the DFT code, 4 runs (21 atoms): 161 to 2,232 s each on 16 vCPUs (AMD EPYC).", "PBEsol search for the perfect crystal's volume, in the DFT code (3 atoms): 4 s on 8 vCPUs (AMD EPYC).", "PBEsol single points on r²SCAN's structures, in the DFT code (21 atoms): 69 s on 16 vCPUs (AMD EPYC).", "RPBE search for the perfect crystal's volume, in the DFT code (3 atoms): 8 s on 8 vCPUs (AMD EPYC).", "RPBE single points on r²SCAN's structures, in the DFT code (21 atoms): 81 s on 16 vCPUs (AMD EPYC).", "LDA search for the perfect crystal's volume, in the DFT code (3 atoms): 8 s on 8 vCPUs (AMD EPYC).", "LDA single points on r²SCAN's structures, in the DFT code (21 atoms): 64 s on 16 vCPUs (AMD EPYC)."]}